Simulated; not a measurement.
{"formula": "La5ZnSn3", "space_group": "P6_3/mcm", "property": "plasma frequency and Fermi velocity", "method": {"name": "r²SCAN", "program": "The DFT code and BoltzTraP2 26.3.1", "known_error": "In our tests on 28 metals, its plasma frequencies missed the measured ones by 13% in the median and were mostly too high, most of all in the magnets Fe and FeSn, at 1.7 and 2.6 times the measured."}, "notes": ["BoltzTraP2 interpolated the bands from 560 irreducible k-points. The sums over the Fermi surface are at 300 K, without spin–orbit coupling. The plasma frequency is Drude's, unscreened. All electrons are taken to have one mean free path λ, which isn't calculated. Correlations that make electrons heavier are left out.", "These are the figures of the magnetic order that is given, and can change much with that order.", "The remaining notes are on the crystal's structure and ground state.", "r²SCAN can give a metal moments that are too large, or that the real one lacks, and can choose the wrong order."], "structure": {"cell": {"a": 9.753, "c": 6.897}, "sites": [["La", "4d", "1/3", "2/3", 0], ["La", "6g", 0.2753, 0, 0.25], ["Zn", "2b", 0, 0, 0], ["Sn", "6g", 0.6258, 0, 0.25]], "relaxed_in": "r²SCAN", "starting_structure": "a guess, made by putting other elements into another crystal's structure, and relaxing or resizing it with learned potentials"}, "values": {"plasma_frequency_eV": 2.15, "rms_fermi_velocity_1e5_m_per_s": 2.75, "resistivity_times_mean_free_path_1e-16_ohm_m2": 32.2, "lowest_plasma_frequency_eV": 1.4, "highest_plasma_frequency_eV": 3.15, "resistivity_times_mean_free_path_along_best_axis_1e-16_ohm_m2": 15.9, "resistivity_times_mean_free_path_along_worst_axis_1e-16_ohm_m2": 66.3, "spin_polarisation_of_current_percent": 54}, "ground_state": {"method": "r²SCAN", "program": "dft", "energy_above_hull_meV_per_atom": 38, "magnetic_order": "ferromagnetic"}, "notes_on_the_results": {"notes": ["The plasma frequency is 1.40 eV in the ab plane and 3.15 along c, with a root mean square of 2.15.", "The resistivity times λ is 66.3 × 10⁻¹⁶ Ω m² in the ab plane and 15.9 along c, with a harmonic mean of 32.2.", "The mean plasma frequency is 1.89 eV for the majority spin and 1.03 eV for the minority spin, which add in squares. In these sums the two spins have 0.54 and 0.20 states per eV and atom, with root-mean-square velocities of 2.81 and 2.56 × 10⁵ m/s. With one relaxation time, the current's spin polarisation is 54%, in favour of the majority spin."]}, "run_times": {"this_property": ["r²SCAN single point with band energies, 9 runs (18 atoms, 252 k-points, spin-polarised): from 52 s (bands at 20 k-points) to 6.6 min (bands at 320 k-points) on 16 vCPUs, summing to 24 min.", "BoltzTraP2, band interpolation and Boltzmann transport, 5 runs (18 atoms): from 3 s (22 bands, 20 irreducible k-points) to 8 s (24 bands, 560 irreducible k-points) on 4 vCPUs (AMD EPYC), summing to 22 s.", "Together these used 6.3 vCPU-hours."]}}